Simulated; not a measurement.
{"property": "how strain changes a point defect's energies", "host": "zinc-blende BN", "formula": "BN", "defect": "Mg on a site of B paired with Si on a site of B", "symbol": "Mg_B–Si_B", "method": "Plane-wave PAW DFT, in a supercell of 256 sites with one k-point away from Γ, Gaussian smearing of 0.01 eV and no symmetry, at 0 K and without vibrations, dispersion or spin–orbit coupling. Each charge starts from its own lowest site, structure and spin, which a search of many sites, rebonded shapes and random moves had found in r²SCAN and HSE06, without strain and with an older build. HSE06 relaxed the atoms to 0.005 eV/Å without strain, and to 0.01 at each strain of the series. DD-r²SCAN and r²SCAN each moved the atoms again, without strain. Each method has its own lattice and elastic constants, and its cutoff's middle is 510 eV in HSE06, 570 eV in DD-r²SCAN and 570 eV in r²SCAN. DD-r²SCAN is a dielectric-dependent global hybrid on r²SCAN, whose 22.4% of exact exchange is the inverse of r²SCAN's optical permittivity. G₀W₀ gives only the slope of the host's gap, on r²SCAN's orbitals and lattice and among 6×6×6 k-points. Each relaxed cell was searched for lower electronic states, with an open shell's net spin held. A strained one starts from the unstrained structure and magnetic order, so another form may come lower under strain. Dipoles come from the stress less the perfect supercell's, averaged over the defect's own symmetry. Charged formation energies have Kumagai and Oba's correction, with r²SCAN's static permittivity and its slope in the strain. Their dipoles take the band edge's own slope, in place of the program's estimated offset.", "known_error": "Against measurements, and as a share of their mean size, HSE06 missed the volumes of 12 dopants in Si, Ge, GaAs and diamond by 20% on average, the pressure shifts of 16 levels in Si, Ge, GaAs and InP by 19%, and the traceless dipoles of 6 defects in Si and diamond by 26%, with every clear sign right. Most of those levels' shifts are largely the band's own. No other host was checked, and so no oxide or nitride.", "definitions": "Strain and stress are positive in tension. The conventional cell's a lies along x and its b in the plane of x and y, and tensors are listed as xx, yy, zz, yz, xz and xy. The elastic dipole is minus the formation energy's slope in the strain, with the atoms' chemical potentials fixed. The relaxation volume is that energy's slope in the pressure, where 1 Å³ is 6.24 meV/GPa. It's the crystal's change of volume at a fixed number of sites. An atom's listed neighbours are only its nearest, and may leave out bonds that are over about a tenth longer. A charged defect's values depend on where its electrons go, and have the Fermi level tied to the valence band's top unless they name the conduction band. Where a strain splits either edge, dipoles and slopes take its mean, while the series takes the highest valence state and the lowest conduction one. Under biaxial strain the crystal is a film on the named plane with a free face, and under uniaxial stress a bar along the named direction with free sides, both by linear elasticity. Slopes are for the printed orientation under each equivalent plane or direction. The series takes at each sign the one that lowers the energy most, as if the defect could turn. Each charge is oriented and turned by itself, so the difference of two charges' printed slopes needn't be a level's.", "notes": [], "host_crystal": {"space_group": "F-43m", "a_b_c_Å": {"HSE06": [3.596, 3.596, 3.596], "DD-r²SCAN": [3.592, 3.592, 3.592], "r²SCAN": [3.61, 3.61, 3.61]}, "volume_per_atom_Å3": {"HSE06": 5.81, "DD-r²SCAN": 5.79, "r²SCAN": 5.88}, "bulk_modulus_GPa": {"HSE06": 404, "DD-r²SCAN": 411, "r²SCAN": 390}, "elastic_constants_in_HSE06_GPa": {"C11": 841, "C12": 186, "C44": 482}, "band_gap_eV": {"HSE06": 5.8, "DD-r²SCAN": 6.7, "r²SCAN": 5.0}, "gap_under_pressure_meV_per_GPa": {"HSE06": 3.3, "DD-r²SCAN": 3.8, "r²SCAN": 3.3, "G₀W₀": 5.0}, "dipole_to_add_per_unit_charge_for_the_conduction_band_in_HSE06_eV": [1.3, 1.3, 1.3, 0.0, 0.0, 0.0]}, "states": [{"charge": 1, "net_spin_μB": 1, "structure_in_HSE06": {"point_group_within_0.04_Å": "m", "in_words": "One Si has 4 N at 1.65 to 1.69 Å, and lies on a site of B, which in the perfect crystal has 4 neighbours at a mean 1.56 Å. One Mg has 4 N at 1.81 to 1.84 Å, and lies on a site of B, which in the perfect crystal has 4 neighbours at a mean 1.56 Å. The host's other largest moves are N by 0.38 Å. The largest moments, in μB, are 0.45 on N.", "nearest_atoms_Å": ["Si 0.95 0.01 -0.95", "Mg -0.95 -0.01 0.95", "N 0.09 1.11 -0.09", "N -0.03 -0.97 -1.91", "N 1.93 0.97 -1.93", "N 1.91 -0.97 0.03", "N 0.19 -1.05 1.91", "N -1.91 -1.05 -0.19", "N -1.97 1.12 1.97"]}, "Bader_charges_and_volumes_in_HSE06": "Si +3.20 e and 2.7 Å³; Mg +1.67 e and 3.9 Å³; the perfect host's B +2.24 e and 1.5 Å³; the perfect host's N -2.24 e and 10.1 Å³", "elastic_dipole_eV": {"HSE06": [40.7, 43.3, 40.7, 0.5, 3.3, -0.5], "DD-r²SCAN": [41.0, 43.9, 41.0, 0.6, 3.4, -0.6], "r²SCAN": [40.3, 41.7, 40.3, 0.3, 2.7, -0.3]}, "relaxation_volume_Å3": {"HSE06": 16.5, "DD-r²SCAN": 16.4, "r²SCAN": 16.7}, "relaxation_volume_with_the_Fermi_level_at_the_conduction_band_Å3": {"HSE06": 17.0, "DD-r²SCAN": 17.0, "r²SCAN": 17.3}, "slopes_of_the_formation_energy": {"meV_per_%_of_biaxial_strain": {"(0 0 1), (1 0 0)": {"HSE06": -660, "DD-r²SCAN": -672, "r²SCAN": -649}, "(0 1 0)": {"HSE06": -622, "DD-r²SCAN": -630, "r²SCAN": -629}}, "meV_per_%_of_strain_under_uniaxial_stress": {"[1 1 0], [0 1 -1]": {"HSE06": -328, "DD-r²SCAN": -333, "r²SCAN": -323}, "[1 -1 0], [0 1 1]": {"HSE06": -338, "DD-r²SCAN": -345, "r²SCAN": -330}, "[1 0 -1]": {"HSE06": -281, "DD-r²SCAN": -284, "r²SCAN": -289}, "[1 0 1]": {"HSE06": -347, "DD-r²SCAN": -352, "r²SCAN": -343}}}}, {"charge": 0, "net_spin_μB": 0, "structure_in_HSE06": {"point_group_within_0.04_Å": "m", "in_words": "One Mg has 4 N at 1.79 to 1.84 Å, and lies on a site of B, which in the perfect crystal has 4 neighbours at a mean 1.56 Å. One Si has 4 N at 1.64 to 1.69 Å, and lies on a site of B, which in the perfect crystal has 4 neighbours at a mean 1.56 Å.", "nearest_atoms_Å": ["Mg -0.02 0.94 -0.94", "Si 0.02 -0.94 0.94", "N 1.12 -0.09 0.09", "N 0.98 -1.92 1.92", "N -0.97 0.05 1.89", "N -0.97 -1.89 -0.05", "N 1.08 1.94 -1.94", "N -1.05 1.92 0.18", "N -1.05 -0.18 -1.92"]}, "Bader_charges_and_volumes_in_HSE06": "Mg +1.66 e and 3.8 Å³; Si +3.20 e and 2.7 Å³", "elastic_dipole_eV": {"HSE06": [43.4, 40.9, 40.9, 1.5, -1.9, 1.9], "DD-r²SCAN": [43.8, 41.3, 41.3, 1.4, -2.0, 2.0], "r²SCAN": [42.4, 40.0, 40.0, 1.4, -1.9, 1.9]}, "relaxation_volume_Å3": {"HSE06": 16.5, "DD-r²SCAN": 16.4, "r²SCAN": 16.8}, "slopes_of_the_formation_energy": {"meV_per_%_of_biaxial_strain": {"(0 0 1), (0 1 0)": {"HSE06": -662, "DD-r²SCAN": -672, "r²SCAN": -655}, "(1 0 0)": {"HSE06": -626, "DD-r²SCAN": -637, "r²SCAN": -621}}, "meV_per_%_of_strain_under_uniaxial_stress": {"[1 1 0], [1 0 -1]": {"HSE06": -353, "DD-r²SCAN": -359, "r²SCAN": -349}, "[1 -1 0], [1 0 1]": {"HSE06": -315, "DD-r²SCAN": -320, "r²SCAN": -311}, "[0 1 1]": {"HSE06": -330, "DD-r²SCAN": -335, "r²SCAN": -326}, "[0 1 -1]": {"HSE06": -301, "DD-r²SCAN": -307, "r²SCAN": -299}}}}], "levels": [{"transition": "(+1/0)", "notes": ["In r²SCAN it lies outside the gap."], "above_the_valence_band_eV": {"HSE06": 0.11, "DD-r²SCAN": 0.47, "r²SCAN": -0.19}, "growth_of_its_distance_from_the_valence_band_meV_per_GPa": {"HSE06": 0, "DD-r²SCAN": 0, "r²SCAN": 0}, "growth_of_its_distance_from_the_conduction_band_meV_per_GPa": {"HSE06": 3, "DD-r²SCAN": 3, "r²SCAN": 3}}], "agreement_of_the_methods": "Each of the defect's volumes and slopes has 3 methods. Of the 15 that aren't close to zero, they agree on every sign, and their range is a median 3% of the largest size.", "series_in_HSE06": {"hydrostatic_pressure": {"volume_change_%": [-1.5, 0.0, 1.5], "pressure_GPa": [6.24, 0.0, -5.89], "band_gap_eV": [5.824, 5.805, 5.784], "charge_+1": {"change_in_formation_energy_meV": [629, 0, -614], "the_same_at_the_conduction_band_meV": [649, 0, -635], "mean_distance_from_Si_to_its_4_nearest_N_Å": [1.67, 1.676, 1.683], "mean_distance_from_Mg_to_its_4_nearest_N_Å": [1.818, 1.827, 1.837]}, "charge_0": {"change_in_formation_energy_meV": [633, 0, -618], "mean_distance_from_Mg_to_its_4_nearest_N_Å": [1.807, 1.816, 1.826], "mean_distance_from_Si_to_its_4_nearest_N_Å": [1.667, 1.674, 1.681]}, "(+1/0)_above_the_valence_band_eV": [0.117, 0.113, 0.11]}, "biaxial_strain_on_(0 0 1)_unless_another_is_named": {"strain_%": [-2.0, -1.0, 0.0, 1.0, 2.0], "stress_GPa": [-20.32, -9.8, 0.0, 9.12, 17.6], "volume_change_per_unit_strain": 1.56, "band_gap_eV": [5.566, 5.687, 5.805, 5.522, 5.257], "rise_of_the_valence_top_beyond_its_mean_slope_meV": [110, 52, 0, 95, 186], "what_spin–orbit_coupling_would_add_to_that_rise_meV": [-1, -1, 0, -8, -7], "charge_+1": {"plane": ["(0 1 0)", "(0 1 0)", null, "(0 0 1)", "(0 0 1)"], "change_in_formation_energy_meV": [1325, 666, 0, -568, -1150], "the_same_at_the_conduction_band_meV": [1086, 549, 0, -851, -1698], "mean_distance_from_Si_to_its_4_nearest_N_Å": [1.665, 1.671, 1.676, 1.684, 1.692], "mean_distance_from_Mg_to_its_4_nearest_N_Å": [1.809, 1.818, 1.827, 1.837, 1.847]}, "charge_0": {"plane": ["(1 0 0)", "(1 0 0)", null, "(0 0 1)", "(0 0 1)"], "change_in_formation_energy_meV": [1250, 626, 0, -662, -1322], "mean_distance_from_Mg_to_its_4_nearest_N_Å": [1.799, 1.807, 1.816, 1.826, 1.836], "mean_distance_from_Si_to_its_4_nearest_N_Å": [1.662, 1.668, 1.674, 1.682, 1.689]}, "(+1/0)_above_the_valence_band_eV": [0.038, 0.072, 0.113, 0.02, -0.059], "notes": ["At +2%, (+1/0) lies in the valence band, so the charge +1 isn't stable in the gap there, though the supercell holds it."]}, "uniaxial_stress_along_[1 1 0]_unless_another_is_named": {"strain_%": [-1.0, 0.0, 1.0], "stress_GPa": [-9.84, 0.0, 9.25], "volume_change_per_unit_strain": 0.79, "band_gap_eV": [5.718, 5.805, 5.655], "rise_of_the_valence_top_beyond_its_mean_slope_meV": [53, 0, 47], "what_spin–orbit_coupling_would_add_to_that_rise_meV": [-7, 0, -7], "charge_+1": {"direction": ["[1 0 -1]", null, "[1 0 1]"], "change_in_formation_energy_meV": [327, 0, -300], "the_same_at_the_conduction_band_meV": [240, 0, -450], "mean_distance_from_Si_to_its_4_nearest_N_Å": [1.675, 1.676, 1.68], "mean_distance_from_Mg_to_its_4_nearest_N_Å": [1.823, 1.827, 1.832]}, "charge_0": {"direction": ["[0 1 -1]", null, "[1 1 0]"], "change_in_formation_energy_meV": [300, 0, -355], "mean_distance_from_Mg_to_its_4_nearest_N_Å": [1.813, 1.816, 1.822], "mean_distance_from_Si_to_its_4_nearest_N_Å": [1.672, 1.674, 1.678]}, "(+1/0)_above_the_valence_band_eV": [0.086, 0.113, 0.058]}}, "run_times": ["HSE06 relaxation and search for lower states of the perfect supercell, in the DFT code (256 atoms): 29 s on one H200.", "HSE06 relaxation and search for lower states, in the DFT code, 2 runs (256 atoms): 29 to 33 s each on one H100.", "HSE06 relaxations and searches for lower states under strain of the perfect supercell, in the DFT code, 3 runs (256 atoms): 44 to 54 s each on one H100.", "HSE06 relaxations and searches for lower states under strain of the perfect supercell, in the DFT code, 5 runs (256 atoms): 43 to 103 s each on one H200.", "HSE06 relaxations and searches for lower states under strain, in the DFT code, 2 runs (256 atoms): 167 to 169 s each on one H100.", "DD-r²SCAN relaxation and search for lower states of the perfect supercell, in the DFT code (256 atoms): 29 s on one H200.", "DD-r²SCAN relaxation and search for lower states, in the DFT code, 2 runs (256 atoms): 35 to 38 s each on one H100.", "r²SCAN relaxation and search for lower states of the perfect supercell, in the DFT code (256 atoms): 100 s on 8 vCPUs (AMD EPYC).", "r²SCAN relaxation and search for lower states, in the DFT code, 2 runs (256 atoms): 309 to 609 s each on 8 vCPUs (Intel Xeon Platinum 8124M, Intel Xeon Platinum 8488C)."]}